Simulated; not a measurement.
{"formula": "Bi2CrO6", "space_group": "Aea2", "property": "phonon spectrum", "method": {"name": "harmonic phonons by finite displacements in r²SCAN", "program": "The DFT code for the forces and phonopy 4.13 for the interpolation, with our own scripts for the force constants and sums", "known_error": "In our tests of r²SCAN on insulators without moments, the highest optical frequency at Γ, without any longitudinal shift, was typically 1.3% from the measured one (91 crystals) and the entropy at 298 K 1.2% (62), with nine in ten within about 6 and 4%, but one soft polar mode was 30% too low."}, "notes": ["The force constants are from frozen waves at 6 distinct wavevectors, on a superlattice that is at least 11 Å across.", "The LO–TO splitting is from Born charges and ε∞ found by perturbation theory with r²SCAN.", "The optical frequencies at Γ are without the shift of the longitudinal modes.", "The sums over the modes are given whether or not the crystal survives to each temperature, and leave out anharmonicity and thermal expansion.", "An instability between the calculated wavevectors could be missed, as could a weak one to a uniform strain.", "The Debye temperature is that of a Debye spectrum with the same mean frequency, and can lie far from the usual one, which rests on the sound waves.", "The dispersion's lines are in the reciprocal axes of the conventional cell, and run from Γ up to the wave that doubles the primitive cell. A point with * is interpolated, which is least sure for the lowest branches, and can make a real mode imaginary. At ζ = 0 the longitudinal modes have their shift for that direction.", "Wavevectors q are in the reciprocal axes of the conventional cell. After ≡ comes the shortest equivalent one.", "The vibrations are calculated without spin–orbit coupling, which can shift them with such heavy atoms.", "The remaining notes are on the crystal's structure and ground state.", "The gap in r²SCAN is typically 20 to 30% too narrow, by our tests."], "structure": {"cell": {"a": 5.766, "b": 15.079, "c": 5.73}, "sites": [["Bi", "8b", 0.0161, 0.1693, 0], ["Cr", "4a", 0, 0, 0.5092], ["O", "8b", 0.1426, 0.0769, 0.6622], ["O", "8b", 0.1708, 0.4399, 0.8475], ["O", "8b", 0.2296, 0.248, 0.2776]], "relaxed_in": "r²SCAN", "starting_structure": "a guess, made by putting other elements into another crystal's structure, and relaxing or resizing it with learned potentials"}, "values": {"has_imaginary_modes": false, "highest_frequency_cm-1": 993, "optical_frequencies_at_gamma_cm-1": [39, 44, 47, 51, 66, 69, 77, 82, 82, 86, 90, 108, 109, 124, 134, 143, 148, 149, 190, 192, 221, 227, 240, 247, 262, 268, 312, 328, 332, 338, 342, 363, 372, 373, 373, 374, 398, 400, 439, 443, 466, 482, 486, 794, 811, 834, 838, 884, 888, 918, 940], "highest_longitudinal_frequency_at_gamma_cm-1": 993, "frequencies_at_zone_boundary_cm-1": {"q = (0, 0, 1) ≡ (0, 1, 0)": [33, 36, 37, 43, 44, 49, 64, 66, 80, 80, 85, 89, 110, 111, 113, 116, 133, 137, 144, 147, 174, 189, 200, 209, 220, 242, 249, 260, 265, 314, 317, 320, 343, 355, 359, 365, 370, 385, 389, 397, 400, 443, 465, 480, 489, 519, 795, 812, 833, 861, 884, 888, 917, 993], "q = (0, 1/2, 1/2)": [36, 36, 47, 47, 63, 63, 77, 77, 88, 88, 98, 98, 104, 104, 116, 116, 128, 128, 147, 147, 188, 188, 192, 192, 227, 227, 276, 276, 314, 314, 329, 329, 352, 352, 367, 367, 384, 384, 414, 414, 433, 433, 441, 441, 466, 466, 820, 820, 837, 837, 910, 910, 915, 915], "q = (1/2, 0, 1) ≡ (1/2, 1, 0)": [42, 42, 50, 50, 67, 67, 73, 73, 85, 85, 97, 97, 106, 106, 117, 117, 135, 135, 151, 151, 183, 183, 198, 198, 221, 221, 284, 284, 307, 307, 339, 339, 346, 346, 353, 353, 387, 387, 418, 418, 428, 428, 440, 440, 465, 465, 827, 827, 830, 830, 906, 906, 920, 920], "q = (1/2, 0, 0)": [43, 43, 50, 50, 62, 62, 78, 78, 84, 84, 88, 88, 102, 102, 111, 111, 134, 134, 150, 150, 193, 193, 200, 200, 230, 230, 287, 287, 307, 307, 319, 319, 350, 350, 357, 357, 384, 384, 414, 414, 435, 435, 459, 459, 464, 464, 826, 826, 830, 830, 903, 903, 923, 923], "q = (1/2, 1/2, 1/2)": [44, 44, 50, 50, 61, 61, 70, 70, 77, 77, 82, 82, 101, 101, 121, 121, 125, 125, 143, 143, 162, 162, 251, 251, 260, 260, 281, 281, 319, 319, 334, 334, 354, 354, 371, 371, 382, 382, 396, 396, 432, 432, 448, 448, 461, 461, 812, 812, 846, 846, 888, 888, 930, 930]}, "dispersion_cm-1": {"(ζ, 0, 0)": {"ζ = 0": [0, 0, 0, 39, 47, 48, 51, 69, 77, 79, 82, 86, 90, 108, 109, 124, 126, 143, 148, 149, 152, 190, 196, 221, 240, 247, 262, 268, 307, 312, 328, 332, 338, 342, 363, 373, 373, 374, 398, 400, 437, 439, 443, 467, 482, 486, 811, 824, 834, 838, 888, 915, 918, 940], "ζ = 1/4*": [29, 30, 32, 42, 57, 63, 68, 69, 78, 81, 85, 92, 103, 103, 109, 117, 130, 140, 141, 152, 158, 195, 207, 209, 233, 248, 269, 274, 309, 312, 323, 326, 347, 350, 354, 362, 370, 391, 398, 413, 429, 444, 447, 459, 476, 480, 816, 826, 832, 836, 891, 915, 918, 932], "ζ = 1/2": [43, 43, 50, 50, 62, 62, 78, 78, 84, 84, 88, 88, 102, 102, 111, 111, 134, 134, 150, 150, 193, 193, 200, 200, 230, 230, 287, 287, 307, 307, 319, 319, 350, 350, 357, 357, 384, 384, 414, 414, 435, 435, 459, 459, 464, 464, 826, 826, 830, 830, 903, 903, 923, 923]}, "(0, ζ, 0)": {"ζ = 0": [0, 0, 0, 39, 44, 47, 53, 66, 69, 77, 82, 82, 88, 90, 109, 124, 134, 143, 148, 148, 183, 190, 192, 222, 227, 240, 248, 262, 268, 312, 332, 334, 338, 342, 363, 372, 373, 373, 378, 398, 400, 443, 466, 482, 486, 518, 794, 811, 834, 861, 884, 888, 918, 993], "ζ = 1/2*": [23, 24, 31, 43, 50, 52, 54, 60, 76, 80, 84, 87, 95, 98, 110, 119, 134, 144, 145, 147, 175, 195, 197, 212, 221, 245, 246, 262, 266, 312, 323, 326, 343, 352, 361, 366, 370, 381, 383, 397, 400, 443, 468, 476, 490, 519, 794, 811, 833, 861, 884, 888, 918, 993], "ζ = 1": [33, 36, 37, 43, 44, 49, 64, 66, 80, 80, 85, 89, 110, 111, 113, 116, 133, 137, 144, 147, 174, 189, 200, 209, 220, 242, 249, 260, 265, 314, 317, 320, 343, 355, 359, 365, 370, 385, 389, 397, 400, 443, 465, 480, 489, 519, 795, 812, 833, 861, 884, 888, 917, 993]}, "(0, 0, ζ)": {"ζ = 0": [0, 0, 0, 44, 44, 47, 51, 66, 69, 79, 82, 86, 90, 108, 109, 115, 134, 143, 148, 149, 159, 192, 205, 221, 227, 240, 247, 262, 310, 328, 330, 332, 342, 363, 372, 373, 373, 374, 398, 400, 401, 439, 444, 466, 482, 486, 794, 834, 838, 848, 884, 914, 918, 940], "ζ = 1/2*": [28, 40, 46, 52, 60, 65, 74, 82, 83, 87, 99, 103, 103, 105, 114, 114, 128, 135, 141, 151, 183, 189, 190, 194, 225, 229, 272, 281, 313, 319, 322, 335, 347, 354, 361, 376, 376, 389, 414, 416, 422, 435, 443, 451, 463, 464, 815, 824, 835, 839, 907, 912, 914, 917], "ζ = 1": [33, 36, 37, 43, 44, 49, 64, 66, 80, 80, 85, 89, 110, 111, 113, 116, 133, 137, 144, 147, 174, 189, 200, 209, 220, 242, 249, 260, 265, 314, 317, 320, 343, 355, 359, 365, 370, 385, 389, 397, 400, 443, 465, 480, 489, 519, 795, 812, 833, 861, 884, 888, 917, 993]}}, "density_of_states": {"bin_width_cm-1": 50, "percent_of_modes": [6, 16, 14, 4, 6, 5, 9, 11, 7, 6, 0, 0, 0, 0, 0, 0, 7, 3, 5, 0]}, "mean_frequency_cm-1": 325, "mean_frequency_by_element_cm-1": {"Bi": 90, "Cr": 427, "O": 386}, "debye_temperature_of_the_mean_frequency_K": 623, "widest_gap_cm-1": 275, "branch_groups": [{"branches": 46, "range_cm-1": [0, 519], "kinetic_energy_percent": {"O": 65, "Bi": 26}}, {"branches": 4, "range_cm-1": [794, 861], "kinetic_energy_percent": {"O": 73, "Cr": 27}}, {"branches": 4, "range_cm-1": [883, 993], "kinetic_energy_percent": {"O": 75, "Cr": 25}}], "zero_point_energy_meV_per_atom": 60.4, "vibrational_free_energy_meV_per_atom": {"50 K": 60, "100 K": 56, "200 K": 41, "298 K": 18, "600 K": -90, "1000 K": -288}, "vibrational_entropy_J_per_K_mol_atoms": {"50 K": 3.8, "100 K": 9.4, "200 K": 18.9, "298 K": 26.2, "600 K": 41.3, "1000 K": 53.5}, "isochoric_heat_capacity_J_per_K_mol_atoms": {"50 K": 5.9, "100 K": 10.7, "200 K": 16.7, "298 K": 19.7, "600 K": 23.1, "1000 K": 24.2}, "isochoric_specific_heat_at_298_K_J_per_g_K": 0.313, "mean_on_site_force_constant_N_per_m": {"Bi": 144, "Cr": 911, "O": 197}, "rms_displacement_along_one_axis_at_298_K_Å": {"Bi": 0.1, "Cr": 0.096, "O": 0.129}, "rms_displacement_along_one_axis_at_0_K_Å": {"Bi": 0.035, "Cr": 0.043, "O": 0.067}, "rms_displacement_by_axis_at_298_K_Å": {"Bi": {"a": 0.107, "b": 0.088, "c": 0.103}, "Cr": {"a": 0.111, "b": 0.074, "c": 0.1}, "O": {"a": 0.137, "b": 0.121, "c": 0.129}}}, "ground_state": {"method": "r²SCAN", "program": "dft", "energy_above_hull_meV_per_atom": 24, "magnetic_order": "none"}, "notes_on_the_results": {"notes": ["The zone's boundary is listed only where a wave doubles the cell. The softest mode there has 86% of its kinetic energy on Bi and 13% on O. O moves furthest."]}, "run_times": {"this_property": ["r²SCAN single point (18 atoms, 96 k-points): 32 s on 4 vCPUs (AMD EPYC).", "r²SCAN single point, 124 runs: from 8 s (18 atoms, 96 k-points) to 44 s (36 atoms, 48 k-points) on 16 vCPUs, summing to 55 min.", "r²SCAN DFPT permittivity and Born charges with their ground state (18 atoms, 75 k-points, further k-points of its own for the field's response): 22 s on 16 vCPUs (AMD EPYC).", "phonopy, phonon spectrum and thermal properties from given force constants (18 atoms): 5 s on 4 vCPUs (AMD EPYC).", "phonopy, phonon density of states from given force constants (18 atoms): 3 s on 4 vCPUs (AMD EPYC).", "phonopy, phonon dispersion from given force constants (18 atoms): 2 s on 4 vCPUs (AMD EPYC).", "Together these used 15 vCPU-hours."]}}